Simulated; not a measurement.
{"material": "P31c Si₃N₄(10-10) on Pnma YScO₃(001)", "family": "junctions of semiconductors and insulators", "design": {"substrate": "YScO3", "film": "Si3N4 P31c", "fit": 1}, "method": "One abrupt interface between two stoichiometric slabs in vacuum, at 0 K, with the film strained to the substrate. Indices are on the axes of each space group's standard setting. Each crystal was relaxed beforehand in r²SCAN+rVV10 in VASP. The learned potential PET-MAD ranked its faces and endings, and with D3 chose the arrangement, and but for magnetic metals and some other magnets set the film's thinning and inner displacements and each slab's far face, which DFT holds as they are. r²SCAN+rVV10 in our DFT code (PAW, 480 eV, dipole correction) relaxed up to 6 Å on each side of the interface, and the same atoms of each slab alone, for up to three pairs of endings. The values are those of the pair with the highest work of separation less the cost of its two cuts, which is the potential's less what the bare slabs gain in DFT. Band edges are those of the unstrained bulk crystals in HSE06, plus any spin–orbit shift from r²SCAN in VASP, lined up by the atoms' potentials in each slab's middle, and followed to the interface along any field there.", "check_against_measurements": {"summary": "The valence offsets were compared with published measurements on 103 pairs, whatever face was measured, and the conduction offsets on 40, many of them derived from measured gaps. They were 0.91 and 0.93 eV off (root mean square). Half of the valence offsets were within 0.38 eV, but 19 missed by over 1 eV, and the worst by 3.9 eV. Sorted afterwards, those with a face that is said to be made neutral by a partly filled plane, or with a warning of a field, did no better than predicting no change, and those with a gap of over 6 eV were about 1.2 eV off. The work and the dipole are unchecked. About a fifth of the library was added after this comparison: most of its magnets, ordered alloys and semimetals, every crystal of over 24 atoms, and those with Pr, Nd or a noble gas.", "properties": {"valence offset": {"bar": "missed, with a mean error in a change of 0.92 eV, against a bar of 0.35 and 1.76 for predicting no change", "least_change_taken_as_resolved": "0.95 eV"}, "conduction offset": {"bar": "missed, with a mean error in a change of 0.70 eV, against a bar of 0.35 and 1.42 for predicting no change", "least_change_taken_as_resolved": "0.95 eV"}}}, "warnings": ["Only those faces of Si₃N₄ that have small cells were tried, so it may have one of lower energy.", "Nothing tests how far the two crystals would react in time, or whether this interface could be grown. Other faces, endings or oxygen contents can give very different values."], "caution": "Some of these results are doubtful; see the notes after them.", "substrate": {"formula": "YScO3", "space_group": "Pnma", "lattice_lengths_A": [5.715, 7.888, 5.417], "face": "(001)", "cells_in_the_ending": 1, "outer_planes_before_relaxing": "O₂, O at 0.3 Å, Y₂Sc₂ at 1.0 Å, O at 1.7 Å", "on_the_relaxed_bare_face": "each element's outermost atom lies at a depth of 0.0 Å for O, 0.7 Å for Y and 0.8 Å for Sc", "hse06_gap_eV": 6.3, "r2scan_rvv10_gap_without_spin_orbit_coupling_eV": 5.03, "spin_orbit_coupling_included": true, "bare_ionisation_energy_eV": 6.72, "bare_electron_affinity_eV": 0.42}, "film": {"formula": "Si3N4", "space_group": "P31c", "lattice_lengths_A": [7.744, 7.744, 5.614], "face": "(10-10)", "cells_in_the_ending": 1, "outer_planes_before_relaxing": "N₂, Si₂N at 0.5 Å, Si at 1.1 Å, Si at 1.7 Å (the cut goes through a plane of N₄, and leaves it partly filled, with N₂)", "on_the_relaxed_bare_face": "each element's outermost atom lies at a depth of 0.0 Å for N and 0.7 Å for Si", "note": "The lattice lengths are the unstrained crystal's, and the bare levels the strained film's.", "hse06_gap_eV": 6.14, "r2scan_rvv10_gap_without_spin_orbit_coupling_eV": 5.31, "spin_orbit_coupling_included": false, "bare_ionisation_energy_eV": 9.38, "bare_electron_affinity_eV": 3.24}, "fit": "1 cell of Si₃N₄(10-10) on 1 of YScO₃(001), with [0001] along [100], in 45.1 Å² and 154 atoms; the film is strained by +1.9% and +1.8% in the plane and −1.1% along its normal", "values": {"valence_offset_eV": 1.83, "conduction_offset_eV": 1.67, "work_of_separation_J_per_m2": 4.31, "shortest_distance_across_A": 1.68, "interface_dipole_eV": 4.48, "alignment": "staggered (type II), with the lower conduction edge in YScO₃ and the higher valence edge in Si₃N₄"}, "standard_errors": {}, "definitions": {"valence_offset_eV": "The film's valence edge less the substrate's.", "conduction_offset_eV": "The film's conduction edge less the substrate's.", "work_of_separation_J_per_m2": "The energy to part the interface into two relaxed slabs, with the film still strained.", "shortest_distance_across_A": "The shortest distance between an atom of the substrate and one of the film.", "interface_dipole_eV": "How far joining raises the film's levels against the substrate's, from where a common vacuum level puts them."}, "search": ["the learned potential PET-MAD, with D3's dispersion, relaxed 32 placings of 2 pairs of endings, and has a work of separation of 4.39 J/m² for this one", "YScO₃ ends, before relaxing and in one cell of its face, in O₂, O at 0.3 Å, Y₂Sc₂ at 1.0 Å, O at 1.7 Å", "Si₃N₄ ends, before relaxing and in one cell of its face, in N₂, Si₂N at 0.5 Å, Si at 1.1 Å, Si at 1.7 Å (the cut goes through a plane of N₄, and leaves it partly filled, with N₂)"], "other_endings": ["in the same DFT with Si₃N₄ ending in Si, SiN at 0.7 Å, N₄ at 1.2 Å, Si at 1.7 Å (the cut goes through a plane of Si₂, and leaves it partly filled, with Si), which ranks 1.35 J/m² behind: valence offset +0.09 eV, conduction offset −0.07 eV, dipole +0.17 eV and work of separation 2.43 J/m², with a bare ionisation energy of 6.81 eV for Si₃N₄ and Si–O nearest across (its joined cell's furthest atom, of Si, moved 0.92 Å; less sure, for states deep in a bare slab's gap)"], "bonding": "shortest distance across 1.68 Å (Si–O, the film's atom first); contacts within 1.17 times their covalent radii and 0.7 Å of both atoms' shortest: Si–O 6.7 per nm² at 1.68–1.71 Å, N–Sc 4.4 per nm² at 2.04–2.15 Å, N–Y 6.7 per nm² at 2.13–2.48 Å, Si–Y 2.2 per nm² at 2.96 Å", "structure": {"cell_A": [[5.715, 0.0, 0.0], [0.0, 7.888, 0.0], [0.0, 0.0, 51.84]], "symbols": "O O O Y Sc Sc Y O O O O O O Y Sc Sc Y O O O O O O Y Sc Sc Y O O O O O O Y Sc Sc Y O O O O O O Y Sc Sc Y O O O O O O Y Sc Sc Y O O O O O O Y Sc Sc Y O O O N N N Si Si Si Si N N N N N Si Si Si Si N N N N N Si Si Si Si N N N N N N Si Si Si Si N N N N N Si Si Si Si N N N N N Si Si Si Si N N N N N N Si Si Si Si N N N N N Si Si Si Si N N N N N Si Si Si Si N N N", "substrate_atoms": 70, "positions_from_the_learned_potential_A": [[2.09, 3.76, 6.69], [2.09, 0.18, 6.69], [0.33, 5.92, 6.96], [3.08, 1.97, 7.43], [0.22, 7.85, 7.48], [0.22, 3.98, 7.47], [2.61, 5.92, 7.46], [5.35, 1.97, 7.72], [4.06, 4.49, 8.54], [4.07, 7.34, 8.55], [1.08, 4.36, 9.23], [1.09, 7.46, 9.23], [2.53, 1.97, 9.5], [5.36, 5.91, 10.01], [2.9, 7.87, 10.18], [2.9, 3.96, 10.18], [0.38, 1.97, 10.29], [3.2, 5.92, 10.88], [4.61, 3.38, 11.22], [4.61, 0.57, 11.22], [1.76, 3.41, 11.85], [1.76, 0.53, 11.85], [0.33, 5.92, 12.17], [3.22, 1.97, 12.77], [0.0, 0.0, 12.88], [0.0, 3.94, 12.88], [2.49, 5.92, 12.98], [5.39, 1.97, 13.58], [3.96, 4.48, 13.9], [3.96, 7.36, 13.9], [1.1, 4.48, 14.56], [1.1, 7.36, 14.56], [2.53, 1.97, 14.88], [5.35, 5.92, 15.48], [2.86, 0.0, 15.59], [2.86, 3.94, 15.59], [0.36, 1.97, 15.69], [3.18, 5.92, 16.29], [4.61, 3.41, 16.61], [4.61, 0.53, 16.61], [1.76, 3.41, 17.27], [1.76, 0.53, 17.27], [0.33, 5.92, 17.59], [3.22, 1.97, 18.19], [0.0, 0.0, 18.29], [0.0, 3.94, 18.29], [2.49, 5.92, 18.4], [5.39, 1.97, 19.0], [3.96, 4.48, 19.32], [3.96, 7.36, 19.32], [1.09, 4.5, 19.97], [1.11, 7.35, 19.96], [2.54, 1.96, 20.33], [5.34, 5.95, 20.88], [2.83, 7.85, 20.99], [2.82, 3.95, 20.95], [0.35, 1.95, 21.14], [3.18, 5.9, 21.68], [4.55, 3.4, 22.09], [4.61, 0.52, 22.08], [1.71, 3.45, 22.64], [1.64, 0.55, 22.6], [0.27, 5.92, 23.01], [3.25, 1.91, 23.37], [0.06, 7.83, 23.88], [5.6, 4.05, 23.73], [2.53, 5.68, 23.79], [5.55, 2.05, 24.66], [3.99, 4.49, 25.1], [3.82, 7.49, 24.64], [3.51, 0.23, 45.03], [5.14, 5.68, 45.15], [3.95, 3.04, 44.81], [4.99, 4.2, 44.46], [4.12, 6.74, 44.49], [3.77, 1.57, 44.1], [1.0, 0.66, 42.96], [5.26, 1.46, 42.91], [2.41, 1.56, 42.92], [0.09, 4.21, 42.91], [4.02, 6.44, 42.74], [1.16, 6.95, 42.46], [5.55, 5.79, 42.22], [5.51, 2.86, 41.86], [2.75, 6.8, 41.64], [2.7, 1.93, 41.25], [3.99, 3.06, 41.01], [1.13, 2.53, 40.73], [2.98, 0.31, 40.63], [5.35, 5.44, 40.54], [2.5, 5.52, 40.49], [3.89, 4.56, 40.11], [1.03, 5.57, 39.53], [1.03, 2.58, 38.98], [2.67, 0.07, 38.95], [1.12, 7.14, 38.73], [2.47, 1.74, 38.44], [3.88, 4.23, 38.43], [1.02, 4.23, 38.43], [5.33, 1.75, 38.41], [3.98, 7.13, 38.12], [5.53, 0.07, 37.91], [3.88, 2.58, 37.87], [3.89, 5.57, 37.32], [1.02, 4.56, 36.73], [5.34, 5.52, 36.34], [2.47, 5.45, 36.33], [0.13, 0.3, 36.22], [4.0, 2.52, 36.13], [1.13, 3.06, 35.83], [5.55, 1.9, 35.58], [5.55, 6.82, 35.19], [2.69, 2.87, 35.02], [2.69, 5.84, 34.64], [3.98, 7.0, 34.39], [1.14, 6.47, 34.09], [2.99, 4.25, 34.0], [5.33, 1.51, 33.89], [2.48, 1.58, 33.87], [3.88, 0.61, 33.49], [1.03, 1.63, 32.9], [1.03, 6.53, 32.35], [2.67, 4.02, 32.31], [1.12, 3.19, 32.1], [2.47, 5.69, 31.8], [3.88, 0.28, 31.79], [1.02, 0.29, 31.79], [5.33, 5.69, 31.77], [3.98, 3.19, 31.49], [5.53, 4.02, 31.27], [3.88, 6.53, 31.23], [3.87, 1.63, 30.68], [1.02, 0.62, 30.09], [5.32, 1.56, 29.72], [2.46, 1.53, 29.68], [0.12, 4.23, 29.58], [4.03, 6.47, 29.52], [1.14, 7.0, 29.21], [5.55, 5.84, 28.96], [5.5, 2.86, 28.56], [2.72, 6.79, 28.43], [2.68, 1.89, 27.96], [3.99, 3.05, 27.68], [1.06, 2.43, 27.47], [3.06, 0.27, 27.42], [5.34, 5.49, 27.27], [2.54, 5.47, 27.33], [3.93, 4.57, 26.77], [1.09, 5.56, 26.36], [1.05, 2.59, 25.73], [2.69, 0.13, 25.76], [1.34, 6.98, 25.4], [2.42, 1.73, 25.34], [1.18, 4.25, 25.3]], "relaxed_positions_A": [[2.09, 3.76, 6.69], [2.09, 0.18, 6.69], [0.33, 5.92, 6.96], [3.08, 1.97, 7.43], [0.22, 7.85, 7.48], [0.22, 3.98, 7.47], [2.61, 5.92, 7.46], [5.35, 1.97, 7.72], [4.06, 4.49, 8.54], [4.07, 7.34, 8.55], [1.08, 4.36, 9.23], [1.09, 7.46, 9.23], [2.53, 1.97, 9.5], [5.36, 5.91, 10.01], [2.9, 7.87, 10.18], [2.9, 3.96, 10.18], [0.38, 1.97, 10.29], [3.2, 5.92, 10.88], [4.61, 3.38, 11.22], [4.61, 0.57, 11.22], [1.76, 3.41, 11.85], [1.76, 0.53, 11.85], [0.33, 5.92, 12.17], [3.22, 1.97, 12.77], [0.0, 0.0, 12.88], [0.0, 3.94, 12.88], [2.49, 5.92, 12.98], [5.39, 1.97, 13.58], [3.96, 4.48, 13.9], [3.96, 7.36, 13.9], [1.1, 4.48, 14.56], [1.1, 7.36, 14.56], [2.53, 1.97, 14.88], [5.35, 5.92, 15.48], [2.86, 0.0, 15.59], [2.86, 3.94, 15.59], [0.36, 1.97, 15.69], [3.18, 5.92, 16.29], [4.61, 3.41, 16.61], [4.61, 0.53, 16.61], [1.76, 3.41, 17.27], [1.76, 0.53, 17.27], [0.33, 5.92, 17.59], [3.22, 1.97, 18.19], [0.0, 0.0, 18.29], [0.0, 3.94, 18.29], [2.49, 5.92, 18.4], [5.39, 1.97, 19.0], [3.96, 4.48, 19.32], [3.96, 7.36, 19.32], [1.09, 4.5, 19.96], [1.11, 7.35, 19.95], [2.54, 1.96, 20.32], [5.35, 5.96, 20.89], [2.83, 7.85, 21.0], [2.82, 3.95, 20.96], [0.36, 1.95, 21.15], [3.17, 5.9, 21.67], [4.55, 3.41, 22.09], [4.61, 0.51, 22.08], [1.71, 3.46, 22.64], [1.64, 0.55, 22.59], [0.26, 5.92, 23.02], [3.27, 1.9, 23.39], [0.07, 7.83, 23.9], [5.59, 4.07, 23.73], [2.54, 5.66, 23.8], [5.51, 2.05, 24.66], [3.98, 4.48, 25.11], [3.82, 7.49, 24.64], [3.5, 0.22, 45.05], [5.13, 5.67, 45.17], [3.94, 3.03, 44.84], [4.98, 4.19, 44.48], [4.1, 6.73, 44.51], [3.76, 1.56, 44.13], [0.99, 0.65, 42.98], [5.25, 1.45, 42.93], [2.4, 1.55, 42.94], [0.08, 4.2, 42.93], [4.01, 6.43, 42.76], [1.15, 6.94, 42.49], [5.54, 5.77, 42.25], [5.5, 2.85, 41.88], [2.74, 6.79, 41.66], [2.69, 1.92, 41.28], [3.98, 3.05, 41.03], [1.11, 2.52, 40.75], [2.97, 0.3, 40.66], [5.34, 5.42, 40.56], [2.49, 5.51, 40.52], [3.88, 4.55, 40.13], [1.02, 5.56, 39.56], [1.02, 2.57, 39.0], [2.66, 0.06, 38.97], [1.11, 7.12, 38.75], [2.46, 1.73, 38.46], [3.87, 4.22, 38.45], [1.01, 4.22, 38.45], [5.32, 1.74, 38.43], [3.97, 7.12, 38.14], [5.52, 0.06, 37.93], [3.87, 2.57, 37.89], [3.87, 5.56, 37.34], [1.01, 4.55, 36.75], [5.33, 5.51, 36.37], [2.46, 5.44, 36.35], [0.12, 0.29, 36.24], [3.99, 2.51, 36.15], [1.12, 3.05, 35.85], [5.54, 1.89, 35.6], [5.54, 6.8, 35.22], [2.68, 2.86, 35.05], [2.68, 5.83, 34.66], [3.97, 6.99, 34.41], [1.13, 6.46, 34.11], [2.98, 4.24, 34.02], [5.32, 1.5, 33.91], [2.47, 1.56, 33.89], [3.87, 0.6, 33.51], [1.02, 1.62, 32.92], [1.02, 6.52, 32.37], [2.66, 4.0, 32.34], [1.11, 3.18, 32.12], [2.46, 5.68, 31.83], [3.87, 0.27, 31.81], [1.01, 0.28, 31.82], [5.32, 5.68, 31.8], [3.97, 3.18, 31.51], [5.52, 4.0, 31.29], [3.87, 6.52, 31.26], [3.86, 1.62, 30.71], [1.01, 0.61, 30.11], [5.31, 1.55, 29.73], [2.46, 1.52, 29.69], [0.1, 4.22, 29.6], [4.01, 6.47, 29.54], [1.14, 6.98, 29.22], [5.54, 5.82, 28.98], [5.49, 2.84, 28.57], [2.71, 6.78, 28.44], [2.67, 1.88, 27.98], [3.98, 3.03, 27.68], [1.05, 2.42, 27.47], [3.03, 0.26, 27.42], [5.34, 5.47, 27.28], [2.53, 5.45, 27.34], [3.92, 4.56, 26.79], [1.08, 5.54, 26.38], [1.02, 2.57, 25.74], [2.68, 0.11, 25.76], [1.34, 6.95, 25.39], [2.36, 1.69, 25.31], [1.17, 4.23, 25.3]], "largest_force_eV_per_A": 0.03}, "notes_on_the_results": {"warnings": ["Alone, the slab of Si₃N₄ has states deep in its gap, as a face that isn't fully reconstructed does. Its bare levels, the dipole and the work may therefore be far from a real surface's, and so may the line-up where the crystals hardly bond."]}, "run_times": ["structure search with the learned potential PET-MAD and D3 (154 atoms): 649 s on 16 vCPUs (AMD EPYC).", "r²SCAN+rVV10 potentials and edges of a bulk crystal in our DFT code, 2 runs (20 to 28 atoms): 8 to 13 s each on 16 vCPUs (AMD EPYC).", "HSE06 band edges of a bulk crystal in our DFT code (20 atoms): 14 s on 60 vCPUs (AMD EPYC).", "HSE06 band edges of a bulk crystal in our DFT code (28 atoms): 12 s on 16 vCPUs (AMD EPYC).", "r²SCAN+rVV10 relaxation of a slab in our DFT code, 5 runs (70 to 154 atoms): 59 to 551 s each on 16 vCPUs (AMD EPYC, Intel Xeon).", "r²SCAN+rVV10 single point of a slab in our DFT code, 5 runs (70 to 154 atoms): 25 to 174 s each on 16 vCPUs (AMD EPYC, Intel Xeon)."]}